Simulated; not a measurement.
{"formula": "Zn2GeAs4", "space_group": "Pnma", "property": "Bader charges", "method": {"name": "r²SCAN, with Bader's analysis of the density", "program": "our DFT code", "known_error": "In our tests on over 100 crystals, our DFT code's and VASP's mean charges of an element differed by 0.01 e in the median, and by about 0.3 e at most, in perchlorates, where our DFT code's match a calculation with all the electrons."}, "notes": ["Sites are numbered by element in the order of the structure's list, and are given only where an element's atoms differ by 0.05 e or more.", "A Bader charge is not an oxidation state: in a salt it's usually smaller, and in an alloy it also counts how the atoms share the space.", "Our own script averages the atoms' charges, and gives any maximum of the density on a bond between two like atoms of a non-metal or metalloid to those atoms."], "values": {"mean_charges_e": {"Zn": 0.61, "Ge": 0.45, "As": -0.42}, "charges_of_unlike_sites_e": {"As1": -0.72, "As2": -0.11, "As3": -0.42}, "mean_basin_volumes_Å3": {"Zn": 15.7, "Ge": 18.9, "As": 25.4}}, "structure": {"cell": {"a": 6.918, "b": 7.42, "c": 11.838}, "sites": [["Zn", "8d", 0.0913, 0.012, 0.1257], ["Ge", "4c", 0.4172, 0.25, 0.9149], ["As", "4c", 0.0761, 0.25, 0.9711], ["As", "4c", 0.1104, 0.25, 0.4124], ["As", "8d", 0.0613, 0.5079, 0.6844]], "relaxed_in": "r²SCAN", "starting_structure": "a guess, made by putting other elements into another crystal's structure, and relaxing or resizing it with learned potentials"}, "ground_state": {"method": "r²SCAN", "program": "our DFT code", "energy_above_hull_meV_per_atom": 59, "magnetic_order": "none"}, "notes_on_the_results": {"notes": ["The remaining notes are on the crystal's structure and ground state.", "At its size, the gap in r²SCAN is typically 20 to 40% too narrow, by our tests, and can be under half the real one."]}, "run_times": {"this_property": ["Our DFT code, r²SCAN single point with Bader charges (28 atoms, 72 k-points): 27 s on 16 vCPUs (AMD EPYC)."]}}